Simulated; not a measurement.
{"formula": "Ba3LaB24", "space_group": "P4/mmm", "property": "plasma frequency and Fermi velocity", "method": {"name": "r²SCAN", "program": "The DFT code and BoltzTraP2 26.3.1", "known_error": "In our tests on 28 metals, its plasma frequencies missed the measured ones by 13% in the median and were mostly too high, most of all in the magnets Fe and FeSn, at 1.7 and 2.6 times the measured."}, "notes": ["BoltzTraP2 interpolated the bands from 1156 irreducible k-points. The sums over the Fermi surface are at 300 K, without spin–orbit coupling. The plasma frequency is Drude's, unscreened. All electrons are taken to have one mean free path λ, which isn't calculated. Correlations that make electrons heavier are left out."], "structure": {"cell": {"a": 4.233, "c": 16.953}, "sites": [["Ba", "1a", 0, 0, 0], ["Ba", "2g", 0, 0, 0.2503], ["La", "1b", 0, 0, 0.5], ["B", "2h", 0.5, 0.5, 0.0518], ["B", "2h", 0.5, 0.5, 0.1999], ["B", "2h", 0.5, 0.5, 0.3031], ["B", "2h", 0.5, 0.5, 0.4508], ["B", "8t", 0.2047, 0.5, 0.1259], ["B", "8t", 0.2031, 0.5, 0.3777]], "relaxed_in": "r²SCAN", "starting_structure": "a guess, made by putting other elements into another crystal's structure, and relaxing or resizing it with learned potentials"}, "values": {"plasma_frequency_eV": 2.77, "rms_fermi_velocity_1e5_m_per_s": 7.86, "resistivity_times_mean_free_path_1e-16_ohm_m2": 51.3, "lowest_plasma_frequency_eV": 1.69, "highest_plasma_frequency_eV": 3.17, "resistivity_times_mean_free_path_along_best_axis_1e-16_ohm_m2": 39.8, "resistivity_times_mean_free_path_along_worst_axis_1e-16_ohm_m2": 120}, "ground_state": {"method": "r²SCAN", "program": "dft", "energy_above_hull_meV_per_atom": 0, "magnetic_order": "none"}, "notes_on_the_results": {"notes": ["The plasma frequency is 3.17 eV in the ab plane and 1.69 along c, with a root mean square of 2.77. On their own k-mesh, these sums have 0.052 states per eV and atom at the Fermi level.", "The resistivity times λ is 39.8 × 10⁻¹⁶ Ω m² in the ab plane and 120 along c, with a harmonic mean of 51.3."]}, "run_times": {"this_property": ["r²SCAN single point with band energies, 9 runs (28 atoms, 243 k-points): from 12 s (bands at 40 k-points) to 43 s (bands at 1,156 k-points) on 16 vCPUs (AMD EPYC), summing to 3.3 min.", "BoltzTraP2, band interpolation and Boltzmann transport, 5 runs (28 atoms, 3 bands): from 3 s (40 irreducible k-points) to 10 s (1,156 irreducible k-points) on 4 vCPUs (AMD EPYC), summing to 29 s.", "Together these used 55 vCPU-minutes."]}}